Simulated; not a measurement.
{"film": "amorphous In–Ga–Zn oxide (In:Ga:Zn = 1:3:6)", "defect": "an oxygen vacancy", "series": "Oxygen vacancies in amorphous In–Ga–Zn oxide (In:Ga:Zn = 1:3:6), from site to site", "method": "Plane-wave PAW DFT in our DFT code, at the one k-point (¼, ¼, ¼) and at the film's own fixed lattice. r²SCAN found the structures, with the middle of a smooth cutoff at 330 eV in the searches and then at 540 eV. HSE06, DD-PBE0 and HISS are single points at those structures, at 510 eV. DD-PBE0 has 1/ε∞ = 0.288 of exact exchange, by the film's calculated ε∞, and HISS is a double range-separated hybrid. An even number of electrons was relaxed without spin, and then tested for a lower magnetic state in r²SCAN, but in the hybrids only at saddles with a narrow gap. \"HSE06, relaxed\" is no single point, but has each structure converged again in HSE06. At each charge DFT relaxed starting structures about the site, and for a full shell that stayed there a learned potential proposed more. The lowest form at the site was taken, which needn't be the lowest in the cell. Where hops were searched, it then settled, step by step, into any lower minimum that it reaches with its electrons kept, either over less than 0.2 eV or, if that minimum is no hop away, by a way no higher than its lowest hop. Values are for the settled form unless they say otherwise. A vacancy lies at that O site of the perfect film which is left over when all O are matched to those by the least movement, so it can move while trapped electrons stay on some of the same metals. An ionised one often settles at another site, and its main level then includes that move. Annealing, which wasn't done, would let an ionised one find lower sites and the glass close up further about it, and so raise its levels. A hop moves an O or H by over 1.5 Å to another site, or changes what an H is bonded to. It keeps any trapped electrons at every minimum and saddle on its way, and in r²SCAN has a barrier back of at least 0.15 eV. Its barrier is r²SCAN's highest saddle over the start, with no zero-point energy or correction for images. Where it has several, those within 0.1 eV of that one were tested too, and some lower ones, as where its prefactor is large. Its rate adds the waiting time over any of them that lengthens the wait by a quarter or more in some method. An untested one may still be the slowest. A rate is along that one way, and counts no time in any minimum but the start. A hop's end may fall further. A single hop may be undone, so these aren't the activation energies of diffusion. Climbing-image nudged elastic bands (NEBs) ran towards the likeliest neighbouring minima. A saddle was sought at each hump, and any that converged was relaxed down both sides, until saddles, or NEBs with no hump, joined the two ends, or a few rounds had run. The lowest hops found are given, with each sort of end in turn. Rates are from harmonic transition-state theory with quantum modes and no thermal expansion, times Skodje and Truhlar's tunnelling factor for a parabolic barrier. A prefactor is one saddle's rate divided by exp(−barrier/kT), so it includes the zero-point energy, which the barrier leaves out. Every method's rate has r²SCAN's prefactor, in which any other mode within 15 cm⁻¹ of zero counts as 15. The modes are the whole cell's, at the lower cutoff. Structures and charges are r²SCAN's. In, Ga and Zn count as bonded to O within 2.65, 2.35 and 2.5 Å, and to H within 2.45, 2.2 and 2.25. A bond to O is broken or made if it passes that by 0.15 Å on both sides. Coordinates are in Å from the O, the vacant site, the H or the middle of two H.", "film's_making": "The film is modelled by 8 cubic, periodic and stoichiometric cells of 154 atoms, with no surface and no hydrogen of their own. A learned potential cooled each from a melt, at 10 K/ps from 1,900 to 700 K, at no pressure. r²SCAN relaxed the cells to zero pressure, though a cube keeps a shear stress of about 1 GPa, and aged them: it put a vacancy (neutral, and +2) or a proton at each O, or a hydride beside each metal atom, relaxed, undid that and relaxed again, and kept any form that was over 0.04 eV lower with no O–O or metal–metal bond. A wider search can still find lower ones. A sputtered or ALD film isn't made so, and its structure may differ.", "known_errors": "At 34 sites r²SCAN's search was repeated with twice the effort and another seed. Of their 50 lowest barriers, 37 stayed within 0.05 eV. The rest moved by a median of 24%, and three several-fold, mostly as the defect began in another form. At the full cutoff and with opposite finite differences, 12 hops' r²SCAN prefactors moved by 0.08 of a decade (root mean square; 20%), but the harmonic approximation itself wasn't tested. Converged again in cells eight times as large, in r²SCAN at the lower cutoff, 61 barriers moved by 0.10 eV (root mean square; 12% of their mean), and most where the defect rearranges the film widely. Nine more had saddles whose filled level lay over r²SCAN's conduction edge or within 0.3 eV of it, and at least four of those ionised. Even with their electrons kept at the defect, the nine fell by 25% on average (17% in HSE06 at those structures), and two by over 75%. At the same structures, 31 r²SCAN barriers differed in VASP by 0.05 eV (root mean square; 6%). Against the RPA at the same structures, 36 barriers of defects with H were on average 12% lower in r²SCAN, and 7 to 8% in HSE06 and DD-PBE0, while HISS's scattered by 12%. For 24 of bare vacancies, the root mean square difference was 5% in HSE06 and DD-PBE0, 10% in r²SCAN and 14% in HISS. ", "lab_check": "We found no measured barrier or rate that is known to be this defect's, so these values are unchecked. Models of films' anneals and transistors' drift that were built on like calculations have missed their tests against measurements.", "cell": {"atoms": "In7 Ga21 Zn42 O84", "side_Å": 12.47, "film's_density_g/cm³": 5.44}, "site": "cell 4, site 91 (In2GaZn), an O that was chosen at random, apart from its cell's others", "charges": [{"charge": "+2", "start": {"vacant_O_site_in_the_perfect_film": {"its_metals_(and_how_many_O_each_has)": "Ga at 1.95 Å (5 O), Zn at 2.05 Å (4 O), In at 2.08 Å (6 O), In at 2.24 Å (6 O)", "Bader_charge_e": -1.28, "electron's_potential_energy_over_the_mean_at_O_eV": 0.03}}, "search": "13 relaxations at neighbouring places, 21 NEBs and 22 saddles, after pooling with another search in this cell", "hops": [{"hop": "the vacancy moves", "saddles_on_the_way": 2, "at_the_highest": "a rearrangement on the way", "film's_change": {"furthest_move": "O by 2.03 Å", "move_over_0.5_Å": "7 O", "bonds_broken": "1 In–O and 1 Zn–O", "bonds_made": "2 In–O and 2 Zn–O"}, "saddle": {"its_unstable_mode_moves_most": "Zn", "moving_O's_metals": "Zn at 1.88 Å (4 O), Zn at 1.91 Å (5 O), In at 2.05 Å (5 O)", "atoms_within_3.5_Å_of_the_moving_O_xyz": "O 0.00 0.00 0.00; Zn -1.76 0.27 -0.58; Zn 1.26 -1.31 -0.59; In 0.25 1.75 1.05; O -2.00 -1.53 -1.58; O 2.52 0.34 -1.62; O 2.40 1.43 1.18; O 0.61 2.93 -0.88; O -2.13 1.91 -1.67; Zn 0.89 2.07 -2.49; O 2.58 -1.91 0.99; O -2.36 -1.83 1.57; O 0.16 1.46 3.07; O 0.93 -1.94 -2.67; O 0.81 -3.32 -0.39; Zn 2.73 -0.34 2.11", "imaginary_wavenumber_cm⁻¹": 79}, "end": {"metals_about_the_emptied_site": "InGaZn2"}, "end_over_the_start_eV": {"r²SCAN": 0.33, "HSE06": 0.32, "DD-PBE0": 0.31, "HISS": 0.25, "HSE06, relaxed": 0.33}, "barrier_eV": {"r²SCAN": 0.56, "HSE06": 0.56, "DD-PBE0": 0.57, "HISS": 0.56, "HSE06, relaxed": 0.56}, "barrier's_range_across_methods": {"eV": 0.01, "percent_of_their_mean": 2}, "zero-point_change_eV": 0.01, "other_saddles_that_slow_it": [{"over_r²SCAN's_highest_eV": {"r²SCAN": -0.03, "HSE06": -0.01, "DD-PBE0": 0.01, "HISS": 0.07}, "imaginary_wavenumber_cm⁻¹": 80, "zero-point_change_eV": -0.02, "prefactor_THz": {"100 °C": 10.0, "250 °C": 9.6, "400 °C": 9.4}}], "rates": {"100 °C": {"prefactor_THz": 16.0, "log10_of_the_rate_per_second": {"r²SCAN": 5.5, "HSE06": 5.2, "DD-PBE0": 5.1, "HISS": 4.5, "HSE06, relaxed": 5.2}, "range_in_decades": 1.0}, "250 °C": {"prefactor_THz": 18.0, "log10_of_the_rate_per_second": {"r²SCAN": 7.6, "HSE06": 7.4, "DD-PBE0": 7.3, "HISS": 6.9, "HSE06, relaxed": 7.4}, "range_in_decades": 0.7}, "400 °C": {"prefactor_THz": 19.0, "log10_of_the_rate_per_second": {"r²SCAN": 8.8, "HSE06": 8.6, "DD-PBE0": 8.5, "HISS": 8.2, "HSE06, relaxed": 8.6}, "range_in_decades": 0.5}}, "notes": ["Its rates count the other saddle given too, while the barrier and the prefactor beside them are those of r²SCAN's highest alone. A height over it is from single points at both saddles, as the search left them, with spin tested only at a narrow gap. Relaxed HSE06 takes HSE06's."]}, {"hop": "the vacancy moves", "saddles_on_the_way": 2, "at_the_highest": "a rearrangement on the way", "film's_change": {"furthest_move": "O by 2.00 Å", "move_over_0.5_Å": "5 O and 1 Zn", "bonds_broken": "1 In–O and 1 Zn–O", "bonds_made": "1 In–O, 1 Ga–O and 1 Zn–O"}, "saddle": {"its_unstable_mode_moves_most": "O", "moving_O's_metals": "Zn at 1.90 Å (4 O), In at 2.02 Å (5 O), In at 2.29 Å (6 O)", "atoms_within_3.5_Å_of_the_moving_O_xyz": "O 0.00 0.00 0.00; Zn 0.98 -1.62 -0.21; In -1.94 0.41 -0.37; In 1.02 2.05 0.06; O -1.05 2.61 0.07; O 1.35 1.55 2.02; O 1.63 -1.25 -2.05; O -1.40 0.55 -2.53; Ga 0.15 -0.40 -2.92; O 2.94 0.99 -0.21; In 2.63 -0.07 1.77; O 2.45 -1.95 0.93; O -2.82 -1.47 -1.23; O -2.64 -0.58 2.16; O 0.26 -3.33 -0.91", "imaginary_wavenumber_cm⁻¹": 60}, "end": {"metals_about_the_emptied_site": "InGaZn2"}, "end_over_the_start_eV": {"r²SCAN": 0.32, "HSE06": 0.28, "DD-PBE0": 0.27, "HISS": 0.24, "HSE06, relaxed": 0.27}, "barrier_eV": {"r²SCAN": 0.8, "HSE06": 0.8, "DD-PBE0": 0.81, "HISS": 0.85, "HSE06, relaxed": 0.8}, "barrier's_range_across_methods": {"eV": 0.05, "percent_of_their_mean": 6}, "zero-point_change_eV": -0.01, "other_saddles_that_slow_it": [{"over_r²SCAN's_highest_eV": {"r²SCAN": -0.03, "HSE06": 0.01, "DD-PBE0": 0.03, "HISS": 0.09}, "imaginary_wavenumber_cm⁻¹": 87, "zero-point_change_eV": -0.05, "prefactor_THz": {"100 °C": 67.0, "250 °C": 58.0, "400 °C": 55.0}}], "rates": {"100 °C": {"prefactor_THz": 15.0, "log10_of_the_rate_per_second": {"r²SCAN": 2.4, "HSE06": 2.3, "DD-PBE0": 2.1, "HISS": 1.1, "HSE06, relaxed": 2.3}, "range_in_decades": 1.3}, "250 °C": {"prefactor_THz": 15.0, "log10_of_the_rate_per_second": {"r²SCAN": 5.4, "HSE06": 5.4, "DD-PBE0": 5.2, "HISS": 4.6, "HSE06, relaxed": 5.4}, "range_in_decades": 0.9}, "400 °C": {"prefactor_THz": 15.0, "log10_of_the_rate_per_second": {"r²SCAN": 7.1, "HSE06": 7.1, "DD-PBE0": 7.0, "HISS": 6.5, "HSE06, relaxed": 7.1}, "range_in_decades": 0.7}}, "notes": ["Its rates count the other saddle given too, while the barrier and the prefactor beside them are those of r²SCAN's highest alone. A height over it is from single points at both saddles, as the search left them, with spin tested only at a narrow gap. Relaxed HSE06 takes HSE06's."]}, {"hop": "the vacancy moves", "saddles_on_the_way": 1, "film's_change": {"furthest_move": "O by 2.27 Å", "move_over_0.5_Å": "7 O and 4 Zn", "bonds_broken": "1 In–O, 1 Ga–O and 5 Zn–O", "bonds_made": "1 In–O, 1 Ga–O and 6 Zn–O"}, "saddle": {"its_unstable_mode_moves_most": "O", "moving_O's_metals": "In at 2.02 Å (5 O), In at 2.05 Å (5 O)", "atoms_within_3.5_Å_of_the_moving_O_xyz": "O 0.00 0.00 0.00; In 1.69 0.68 0.87; In -1.44 -1.38 0.47; O -1.07 -1.19 -2.17; O 1.49 2.19 -0.65; Ga -0.31 2.66 -0.64; Ga 0.67 -1.82 -2.10; O 1.26 -0.33 2.71; O -2.99 -0.02 0.33; O -1.48 2.07 -1.87; Ga -1.36 0.52 -2.83; O -0.27 -3.15 1.11", "imaginary_wavenumber_cm⁻¹": 140}, "end": {"metals_about_the_emptied_site": "In2GaZn"}, "end_over_the_start_eV": {"r²SCAN": 0.42, "HSE06": 0.45, "DD-PBE0": 0.45, "HISS": 0.45, "HSE06, relaxed": 0.45}, "barrier_eV": {"r²SCAN": 1.03, "HSE06": 1.08, "DD-PBE0": 1.09, "HISS": 1.14, "HSE06, relaxed": 1.09}, "barrier's_range_across_methods": {"eV": 0.11, "percent_of_their_mean": 10}, "zero-point_change_eV": -0.02, "rates": {"100 °C": {"prefactor_THz": 15.0, "log10_of_the_rate_per_second": {"r²SCAN": -0.7, "HSE06": -1.4, "DD-PBE0": -1.5, "HISS": -2.2, "HSE06, relaxed": -1.5}, "range_in_decades": 1.5}, "250 °C": {"prefactor_THz": 15.0, "log10_of_the_rate_per_second": {"r²SCAN": 3.2, "HSE06": 2.7, "DD-PBE0": 2.7, "HISS": 2.2, "HSE06, relaxed": 2.7}, "range_in_decades": 1.0}, "400 °C": {"prefactor_THz": 15.0, "log10_of_the_rate_per_second": {"r²SCAN": 5.5, "HSE06": 5.1, "DD-PBE0": 5.0, "HISS": 4.6, "HSE06, relaxed": 5.0}, "range_in_decades": 0.8}}}]}, {"charge": "0", "start": {"vacant_O_site_in_the_perfect_film": {"its_metals_(and_how_many_O_each_has)": "Ga at 1.95 Å (5 O), Zn at 2.05 Å (4 O), In at 2.08 Å (6 O), In at 2.24 Å (6 O)", "Bader_charge_e": -1.28, "electron's_potential_energy_over_the_mean_at_O_eV": 0.03}, "trapped_electrons": {"of_the_highest_filled_level": "In with 4 O has 25% (and gains 0.75 e), Zn with 3 O has 10% (and gains 0.22 e)", "closest_of_those_metals": "In–Zn at 2.97 Å, against 3.51 in the perfect film"}}, "search": "14 relaxations at neighbouring places, 13 NEBs and 8 saddles", "ionising": "It can give electrons to the conduction band. In r²SCAN the lowest such way found has its top 0.00 eV over the start. That is only an upper bound, and has no rate, since the band lies well over its true edge at this k-point.", "hops": "None with a converged saddle and its electrons trapped all the way was found within about 3.5 eV, which doesn't show that there is none."}], "note_on_the_runs": "A run of rough relaxations has up to four, with the time of all and the steps of the longest.", "run_times": ["rough r²SCAN relaxations of a search, in our DFT code, 8 runs (153 atoms): 129 to 418 s each on 8 vCPUs (AMD EPYC, Intel Xeon).", "rough r²SCAN bands, with their saddles and descents, in our DFT code, 34 runs (153 atoms): 200 to 1,462 s each on 8 vCPUs (AMD EPYC).", "a rough r²SCAN saddle and its descents, in our DFT code, 2 runs (153 atoms): 274 to 299 s each on 4 vCPUs (AMD EPYC).", "r²SCAN saddle search and single point, in our DFT code, 3 runs (153 atoms): 209 to 274 s each on 8 vCPUs (AMD EPYC).", "single points in HSE06, DD-PBE0, HISS, with the search for lower states, in our DFT code (153 atoms): 36 s on one H100.", "HSE06 saddle search and single point, in our DFT code (153 atoms): 25 s on one H100.", "r²SCAN relaxation and single point, in our DFT code, 4 runs (153 atoms): 164 to 191 s each on 8 vCPUs (AMD EPYC).", "single points in HSE06, DD-PBE0, HISS, with the search for lower states, in our DFT code, 5 runs (153 atoms): 37 to 67 s each on one H200.", "HSE06 relaxation and single point, in our DFT code, 3 runs (153 atoms): 18 to 23 s each on one H200.", "the whole cell's rough r²SCAN force constants, by finite differences, in our DFT code, 3 runs (153 atoms): 143 to 179 s each on one H200.", "the whole cell's rough r²SCAN force constants, by finite differences, in our DFT code, 2 runs (153 atoms): 140 to 145 s each on one H100.", "HSE06 saddle search and single point, in our DFT code, 2 runs (153 atoms): 27 to 29 s each on one H200.", "single points in r²SCAN, HSE06, DD-PBE0, HISS, with the search for lower states, in our DFT code, 4 runs (153 atoms): 37 to 71 s each on one H100.", "the whole cell's rough r²SCAN force constants, by finite differences, in our DFT code (153 atoms): 3,034 s on 16 vCPUs (AMD EPYC)."]}